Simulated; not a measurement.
{"title": "Diffusion of H through Ni, as an interstitial", "series": ["H in elemental metals, between the sites", "Light impurities in Ni, between the sites"], "method": "Plane-wave PAW DFT in VASP 6.6.1, in a neutral periodic cell of the ideal crystal, of fixed size, with no spin–orbit coupling. The crystal is treated as wholly ferromagnetic, even above its Curie point, and RPBE leads since r²SCAN overstates such metals' magnetism. No other magnetic order was tried. The learned potentials PET-OMat-S 1.0 and PET-MAD-S 1.6 proposed structures and shaped the optimiser's steps, and give none of the values. RPBE relaxed them with quicker settings: a coarse 2×2×2 k-mesh, a smearing of 0.2 eV, a cutoff of 400 eV, and softer PAW datasets, some with fewer semicore shells. Those also gave the guest's force constants, by central differences with the host held still. Its final energies are single points at 500 eV, with the recommended or harder datasets, on a 6×6×6 mesh in the coarse mesh's density (Harris's energy), extrapolated from a smearing of 0.1 eV to none. For those each structure was given any symmetry that it had within 0.1 Å, and stretched to those datasets' lattice, which was relaxed at 800 eV. r²SCAN and PBEsol gave single points at those structures on the coarse mesh, stretched to each one's own lattice, and take RPBE's correction for the mesh and its force constants. Each relaxed its own gases and elements.", "search": "Between them the potentials found 9 forms and tried 44 paths. RPBE's runs on those that could matter numbered 3 for single points, 2 for relaxations and 1 for searches for saddles. Each new saddle that converged was followed down to its ends. Twenty random cases were searched again, harder and from another seed but with the same potentials. They gave no path that was over 0.02 eV (1%) lower. The guest may push out a host atom that stays near, but the crystal has no other defect. In a real film, grain boundaries are often much faster than the lattice.", "definitions": "A migration barrier is the highest saddle of the lowest path found on which the guest can travel without end in those directions, over its lowest form. Directions are on the conventional cell's three axes. The diffusivity is a lone interstitial's, from harmonic transition-state theory for each hop found, summed over the crystal's network of them. It counts only the guest's own vibrations, and leaves out the host's, tunnelling, recrossing, expansion, melting and changes of phase. The theory fails where a barrier is under a few kT, and an error of 0.1 eV is 0.75 decades at 400 °C. The activation energy and D₀ are those of the tangent to ln D against 1/kT. The permeability is the interstitials' steady flux times a film's thickness, with 1 bar of each named gas on one side and no guest on the other. It assumes a dilute solution, surfaces in equilibrium with the gases, and that no compound of the guest forms, so under a reactive gas it's only a coefficient, to be scaled down to the guest's real activity. A relaxation volume is the defect's swelling of the crystal at a fixed shape: the rise in the cell's pressure times its volume, over the bulk modulus for an even scaling of the perfect crystal. A free crystal's can differ much where the crystal is anisotropic or its atoms shift under pressure, and a small one even in sign. The strain energy is roughly what the even swelling would release, and hasn't been taken off.", "known_errors": "The main method was set against measurements of hydrogen in metals: 7 activation energies were off by 22% on average (0.05 eV, at worst 0.19, and 5 too high), and their changes between hosts by 44%, with the right sign in 11 of the 12 large ones; 6 diffusivities were off by 0.3 decades on average (at worst 0.6, and 4 too high). That missed our marks for the activation energies. Any other quantity here is unchecked. In tests, a still finer mesh moved barriers by up to 0.04 eV (3%) in eight cases, harder datasets at 600 eV by up to 0.01 eV (1%) in six, and a self-consistent density by as much in five. The fine mesh's own correction can be 0.2 eV (about 10%), so the path that the coarse one chose may not be quite the lowest. The cell's size wasn't tested. Relaxation volumes come from the coarse mesh, and were up to 12% off for five interstitials, and probably about 20% for copper's vacancy, though one doubtful test gave 50%. A hop that seemed to lie well under the highest had only one single point, which can miss its top.", "host": {"name": "Ni", "structure": "face-centred cubic", "space_group": "Fm-3m (225)", "RPBE lattice constants, Å": [3.554, 3.554, 3.554], "RPBE bulk modulus, under a uniform stretch with no relaxation, GPa": 175, "supercell": "108 sites, about 10 Å or more from their images", "moment, μB per atom": {"RPBE": 0.66, "r²SCAN": 0.73, "PBEsol": 0.61}}, "traps": "In RPBE, a vacancy binds this guest by 0.24 eV. Such traps lower the effective diffusivity, but not the steady permeation by interstitials.", "values": {"migration barrier in all three dimensions, eV": {"static": {"RPBE": 0.38, "r²SCAN": 0.4, "PBEsol": 0.47}, "with zero-point energies": {"RPBE": 0.43, "r²SCAN": 0.45, "PBEsol": 0.52}}, "agreement": "RPBE, r²SCAN and PBEsol put the lowest static barrier from 0.38 to 0.47 eV, a spread of 24% of RPBE's value.", "diffusivity": {"log₁₀ D, with D in m²/s": {"100 °C": {"RPBE": -12.2, "r²SCAN": -12.4, "PBEsol": -13.5}, "400 °C": {"RPBE": -9.5, "r²SCAN": -9.7, "PBEsol": -10.2}, "800 °C": {"RPBE": -8.4, "r²SCAN": -8.4, "PBEsol": -8.8}}, "activation energy at 400 °C, eV": {"RPBE": 0.43, "r²SCAN": 0.45, "PBEsol": 0.53}, "log₁₀ D₀ at 400 °C, with D₀ in m²/s": {"RPBE": -6.3, "r²SCAN": -6.3, "PBEsol": -6.3}}, "RPBE's diffusivity of deuterium over that of H": {"100 °C": 1.27, "400 °C": 0.9, "800 °C": 0.78}, "log₁₀ of the permeability, in atoms m⁻¹ s⁻¹": {"under H₂": {"100 °C": {"RPBE": 10.6, "r²SCAN": 10.6, "PBEsol": 14.0}, "400 °C": {"RPBE": 14.6, "r²SCAN": 14.6, "PBEsol": 16.4}, "800 °C": {"RPBE": 16.4, "r²SCAN": 16.4, "PBEsol": 17.6}}}}, "the lowest form, in RPBE": {"form": "The guest lies 1.78 Å from the nearest site, which is one of Ni.", "guest's nearest atoms' distances, Å": {"Ni": [1.81, 1.81, 1.81, 1.81, 1.81, 1.81]}, "guest's Bader charge, e": -0.21, "guest's Bader volume, Å³": 2.7, "guest's moment, μB": 0.0, "change in the cell's moment, μB": -0.7, "quanta of the guest's vibrations, meV": [94, 94, 94], "relaxation volume, Å³": 2.1, "strain energy of the fixed cell, eV": 0.0, "atoms around the guest (x y z from it, Å)": "Ni 0.00 0.00 -1.81; Ni 0.00 0.00 1.81; Ni -1.81 0.00 0.00; Ni 1.81 0.00 0.00; Ni 0.00 -1.81 0.00; Ni 0.00 1.81 0.00; Ni -1.79 -1.79 -1.79; Ni -1.79 1.79 -1.79; Ni 1.79 -1.79 -1.79; Ni 1.79 1.79 -1.79; Ni -1.79 -1.79 1.79; Ni -1.79 1.79 1.79; Ni 1.79 -1.79 1.79; Ni 1.79 1.79 1.79"}, "the highest saddle for travel in all three dimensions, in RPBE": {"on a hop in which": "the guest moves 1.54 Å", "form": "The guest lies 1.45 Å from the nearest site, which is one of Ni.", "guest's nearest atoms' distances, Å": {"Ni": [1.57, 1.57, 1.57]}, "guest's Bader charge, e": -0.22, "guest's Bader volume, Å³": 2.8, "guest's moment, μB": -0.01, "change in the cell's moment, μB": -0.8, "quanta of the guest's vibrations across the path, meV": [191, 191], "relaxation volume, Å³": 3.3, "strain energy of the fixed cell, eV": 0.0, "atoms around the guest (x y z from it, Å)": "Ni -0.61 -0.61 1.32; Ni 1.32 -0.61 -0.61; Ni -0.61 1.32 -0.61; Ni 1.21 1.21 1.21; Ni -0.56 -0.56 -2.34; Ni -2.34 -0.56 -0.56; Ni -0.56 -2.34 -0.56; Ni 1.23 1.23 -2.35; Ni -2.35 1.23 1.23; Ni 1.23 -2.35 1.23; Ni 1.22 -0.56 3.01; Ni -0.56 1.22 3.01; Ni 3.01 -0.56 1.22; Ni -0.56 3.01 1.22; Ni 3.01 1.22 -0.56; Ni 1.22 3.01 -0.56"}, "path": {"about": "These hops can be repeated without end, with any steps between forms that differ by under 0.35 Å, which are taken to have no barrier and aren't listed. Energies here are RPBE's with the quicker settings, which can be 0.1 eV or more off, over form A, which is the lowest. A form with no energy wasn't fully relaxed in DFT, and its shape may be a learned potential's.", "forms": {"A": {"energy, eV": 0.0, "form": "The guest lies 1.78 Å from the nearest site, which is one of Ni.", "guest's nearest atoms' distances, Å": {"Ni": [1.81, 1.81, 1.81, 1.81, 1.81, 1.81]}}, "B": {"energy, eV": 0.23, "form": "The guest lies 1.54 Å from the nearest site, which is one of Ni.", "guest's nearest atoms' distances, Å": {"Ni": [1.63, 1.63, 1.63, 1.63]}}}, "hops": [{"from": "A", "to": "B", "in which": "the guest moves 1.54 Å", "top, eV": 0.38}, {"from": "B", "to": "A", "in which": "the guest moves 1.54 Å", "top, eV": 0.38}]}, "run_times": ["a perfect crystal, relaxed in r²SCAN in VASP, 2 runs (1 atoms): 64 to 125 s each on 32 vCPUs (AMD EPYC).", "a perfect crystal, relaxed in PBEsol in VASP, 2 runs (1 atoms): 43 to 77 s each on 32 vCPUs (AMD EPYC, Intel Xeon).", "a perfect crystal, relaxed in RPBE in VASP, 3 runs (1 atoms): 54 to 93 s each on 32 vCPUs (AMD EPYC).", "a reference gas, relaxed in r²SCAN in VASP, with its vibrations (2 atoms): 197 s on 16 vCPUs (AMD EPYC).", "a reference gas, relaxed in PBEsol in VASP, with its vibrations (2 atoms): 195 s on 16 vCPUs (AMD EPYC).", "a reference gas, relaxed in RPBE in VASP, with its vibrations (2 atoms): 90 s on 16 vCPUs (AMD EPYC).", "single points in RPBE in VASP, with Bader charges by critic2, and RPBE's levels on the fine mesh, 4 runs (108 to 109 atoms): 2,336 to 4,597 s each on 32 vCPUs (AMD EPYC, Intel Xeon).", "a r²SCAN single point in VASP, on the coarse mesh, 4 runs (108 to 109 atoms): 3,097 to 6,418 s each on 16 vCPUs (AMD EPYC, Intel Xeon).", "a PBEsol single point in VASP, on the coarse mesh, 4 runs (108 to 109 atoms): 1,807 to 2,890 s each on 16 vCPUs (AMD EPYC, Intel Xeon).", "a search for forms and paths with the learned potential PET-OMat-S 1.0, which only proposes structures (109 atoms): 598 s on 8 vCPUs (AMD EPYC).", "a search for forms and paths with the learned potential PET-MAD-S 1.6, which only proposes structures (109 atoms): 1,039 s on 8 vCPUs (AMD EPYC).", "the choice of the next runs, with any further paths from the learned potential PET-OMat-S 1.0, 3 runs: 2 s each on 4 vCPUs (AMD EPYC, Intel Xeon).", "a RPBE single point in VASP, to screen a proposed structure, 3 runs (109 atoms): 1,240 to 1,436 s each on 16 vCPUs (AMD EPYC, Intel Xeon).", "a RPBE relaxation in VASP, with the guest's force constants, 2 runs (109 atoms): 2,209 to 4,109 s each on 32 vCPUs (AMD EPYC).", "a RPBE search for a saddle in VASP, with the guest's force constants and a descent to its ends (109 atoms): 3,597 s on 32 vCPUs (Intel Xeon)."]}